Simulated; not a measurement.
{"subject": "Segregation of Pt to the Σ11 (113)[1-10] symmetric tilt boundary of Rh (fcc)", "series": ["Guests at the Σ11 (113)[1-10] symmetric tilt boundary of Rh (fcc), in which the guest changes", "Pt at the grain boundaries of Rh (fcc), in which the boundary changes", "Pt at the Σ11 (113)[1-10] symmetric tilt boundary of fcc metals, in which the host changes"], "method": "Plane-wave PAW r²SCAN, at a cutoff of 570 eV, with no spin–orbit coupling, zero-point energy or entropy. The periodic cell has 168 sites and one guest for every 0.84 nm² of the boundary, 8.9 Å from its images. Its size is fixed, and its second boundary, whose atoms are held, is 13.9 Å away. The learned potential PET-MAD proposed forms at the boundary from 19 starts. r²SCAN relaxed 4 of those forms, mostly the likeliest to be lowest. The perfect crystal, in a cell of 108 sites, was searched likewise. The starts had the guest both on sites and in holes, and an atom that it replaces goes to the perfect crystal. A guest beside a vacancy wasn't tried, and a large one may lie lower there. Relaxations ran to 0.015 eV/Å, looser than the program's default, on 5 k-points with a Gaussian smearing of 0.25 eV. Each energy is a single point on 24 k-points, at a smearing of 0.15 eV, with a search for lower electronic states, extrapolated to no smearing. In those the program solves a few k-points and interpolates to the rest, which isn't its default, and the search's trials take a coarser mesh. The other cells' meshes are about as dense. The other methods are such single points on r²SCAN's lowest structures, scaled to their own volume of Rh: PBEsol (360 eV, lengths × 0.9943) and RPBE (360 eV, lengths × 1.0142). Neighbours are an element's atoms up to 1.25 times as far as its nearest. A segregation energy is a form's energy less that of the guest's lowest form in the perfect crystal, so a negative one means that the boundary binds it. Whether the guest would dissolve or precipitate isn't tested.", "known_errors": "In our tests on 14 cases in metals, twice the area moved the lowest segregation energy by 0.04 eV on average (6% of the mean size, and at most 0.20 eV), and the change in the work of separation by 0.05 eV on average (5% of the mean size, and at most 0.39 eV). Harder searches on other potentials found a form over 0.05 eV lower, in the bulk or at the boundary, in none of 40 random cases, and on the faces in 1 of 40.", "lab_check": "This sort missed its lab check, of segregation energies in metals. Differences between guests' enthalpies in one metal were off by 0.43 eV, or 139% of their measured size. The median of three of our higher-energy boundaries stood for a polycrystal. Ours is the lowest site's energy at 0 K, while a measurement is made hot, and averages over many sites.", "clean_boundary": {"method": "r²SCAN", "crystal": "fcc", "sigma": 11, "disorientation_deg": 50.48, "energy_J_m2": 0.515, "excess_volume_A": 0.12, "work_of_separation_J_m2": 4.86, "roomiest_hole_radius_A": 2.05, "roomiest_hole_radius_in_the_bulk_A": 1.9, "repeat_in_coincidence_cells": 1, "found_by": "A search of 3,020 trials on interatomic potentials, ranked by the learned PET-MAD, varied the grains' slide, the boundary's number of atoms and its repeat, at the crystal's composition. r²SCAN relaxed the lowest candidates, and this is the lowest of those that ended soundly, or the simplest that ties with it."}, "in_the_perfect_crystal": [{"form": "in place of Rh", "r²SCAN": {"site_without_the_guest": {"neighbours": "12 Rh at a mean 2.69 Å", "Voronoi_volume_A3": 13.7}, "guest_to_neighbours_A": {"Rh": [2.71, 2.71, 2.71, 2.71, 2.71, 2.71, 2.71, 2.71, 2.71, 2.71, 2.71, 2.71]}, "guest_Voronoi_volume_A3": 14.0, "largest_move_of_the_host_A": 0.02, "guest_Bader_charge_e": -0.32}}], "at_the_boundary": [{"form": "in place of Rh, on the plane (the roomiest site)", "such_places_per_nm2": 8.35, "r²SCAN": {"site_without_the_guest": {"neighbours": "12 Rh at a mean 2.73 Å", "Voronoi_volume_A3": 14.5}, "guest_to_neighbours_A": {"Rh": [2.71, 2.71, 2.73, 2.73, 2.74, 2.74, 2.74, 2.74, 2.77, 2.77, 2.77, 2.77]}, "guest_Voronoi_volume_A3": 14.8, "largest_move_of_the_host_A": 0.02, "guest_Bader_charge_e": -0.33, "segregation_energy_eV": -0.11}}, {"form": "in place of Rh, 1.3 Å from the plane", "such_places_per_nm2": 16.7, "r²SCAN": {"site_without_the_guest": {"neighbours": "11 Rh at a mean 2.67 Å", "Voronoi_volume_A3": 14.1}, "guest_to_neighbours_A": {"Rh": [2.56, 2.67, 2.67, 2.68, 2.68, 2.68, 2.7, 2.7, 2.75, 2.75, 2.75]}, "guest_Voronoi_volume_A3": 14.4, "largest_move_of_the_host_A": 0.04, "guest_Bader_charge_e": -0.31, "segregation_energy_eV": -0.03}}, {"form": "in place of Rh, 2.3 Å from the plane", "such_places_per_nm2": 16.7, "r²SCAN": {"site_without_the_guest": {"neighbours": "12 Rh at a mean 2.69 Å", "Voronoi_volume_A3": 13.8}, "guest_to_neighbours_A": {"Rh": [2.67, 2.67, 2.68, 2.71, 2.71, 2.71, 2.71, 2.72, 2.73, 2.73, 2.74, 2.74]}, "guest_Voronoi_volume_A3": 14.1, "largest_move_of_the_host_A": 0.03, "guest_Bader_charge_e": -0.32, "segregation_energy_eV": -0.01}}, {"form": "in place of Rh, 3.5 Å from the plane (the tightest site)", "such_places_per_nm2": 16.7, "r²SCAN": {"site_without_the_guest": {"neighbours": "12 Rh at a mean 2.68 Å", "Voronoi_volume_A3": 13.6}, "guest_to_neighbours_A": {"Rh": [2.67, 2.67, 2.69, 2.7, 2.7, 2.7, 2.71, 2.71, 2.71, 2.72, 2.72, 2.72]}, "guest_Voronoi_volume_A3": 13.9, "largest_move_of_the_host_A": 0.02, "guest_Bader_charge_e": -0.32, "segregation_energy_eV": 0.01}}], "lowest_form": {"segregation_energy_eV": {"r²SCAN": -0.11, "PBEsol": -0.11, "RPBE": -0.1}, "agreement": "The methods agree on the sign. In r²SCAN, PBEsol and RPBE the boundary binds the guest. They span 0.01 eV, or 9% of the largest."}, "cohesion": {"method": "The cell is parted at the weakest cut that was found for the clean boundary (others may be as weak) by 13 Å of vacuum, with a dipole correction, and relaxed. The change in the work of separation is the guest's energy on the faces less that in its lowest form at the boundary (Rice and Wang's measure), so a positive one strengthens it and a negative one embrittles it. This is ideal brittle parting, with no plasticity, and it matters only as far as the guest gathers there. r²SCAN relaxed 3 of the potential's forms on the faces.", "lab_check": "This sort passed its lab check, of the sign of a guest's effect on cohesion in metals. Most of those measurements are loose, and the size of the change is unchecked.", "with_the_guest_in_its_lowest_form_on_or_just_under_either_face": {"form": "in place of Rh, in the outermost plane of a face", "r²SCAN": {"site_without_the_guest": {"neighbours": "7 Rh at a mean 2.63 Å"}, "guest_to_neighbours_A": {"Rh": [2.65, 2.65, 2.65, 2.65, 2.65, 2.69, 2.69]}, "largest_move_of_the_host_A": 0.03, "guest_Bader_charge_e": -0.35, "change_in_work_function_eV": 0.09, "segregation_energy_eV": -0.34}, "change_in_work_of_separation_eV_per_guest": {"r²SCAN": -0.23, "PBEsol": -0.24, "RPBE": -0.24}, "at_this_coverage": {"r²SCAN": {"J_m2": -0.04, "percent_of_the_clean_work": -0.9}}, "agreement": "The methods agree on the sign. In r²SCAN, PBEsol and RPBE it lowers the work of separation of the boundary. They span 0.01 eV, or 4% of the largest."}, "with_the_guest_left_where_that_cut_finds_it": "the same form"}, "structure": {"about": "The lowest form at the boundary, relaxed in r²SCAN, in Å, from the guest outwards. The boundary is normal to z.", "cell": [[9.406, 4.457, 0.0], [0.0, 8.913, 0.0], [0.0, 0.0, 27.75]], "atoms": "Pt 0.00 0.00 0.00; Rh 2.71 0.01 0.00; Rh -2.71 0.01 0.00; Rh -1.35 -0.40 -2.34; Rh -1.35 -0.40 2.34; Rh 1.35 -0.40 -2.34; Rh 1.35 -0.40 2.34; Rh 0.00 -2.43 -1.27; Rh 0.00 -2.43 1.27; Rh -1.35 2.05 -1.27; Rh 1.35 2.05 -1.27; Rh -1.35 2.05 1.27; Rh 1.35 2.05 1.27; Rh -2.69 -2.41 -1.27; Rh 2.69 -2.41 -1.27; Rh -2.69 -2.41 1.27; Rh 2.69 -2.41 1.27; Rh 0.00 1.63 -3.51; Rh 0.00 1.63 3.51; Rh -1.35 -4.44 0.00; Rh 1.35 4.47 0.00; Rh -4.03 -0.40 -2.33; Rh -4.03 -0.40 2.33; Rh 4.04 -0.40 -2.33; Rh 4.04 -0.40 2.33; Rh 0.00 4.06 -2.33; Rh 0.00 4.06 2.33; Rh -4.03 2.04 -1.27; Rh -4.03 2.04 1.27; Rh 4.03 2.04 -1.27; Rh 4.03 2.04 1.27; Rh -1.34 -2.83 -3.51; Rh 1.35 -2.83 -3.51; Rh -1.34 -2.83 3.51; Rh 1.35 -2.83 3.51; Rh -2.69 1.63 -3.51; Rh -2.69 1.63 3.51; Rh 2.69 1.63 -3.51; Rh 2.69 1.63 3.51; Rh 0.00 -0.80 -4.65; Rh 0.00 -0.80 4.65; Rh 2.69 4.06 -2.33; Rh 2.69 4.06 2.33; Rh -2.69 -0.80 -4.65; Rh 2.69 -0.80 -4.65; Rh -2.69 -0.80 4.65; Rh 2.69 -0.80 4.65; Rh -4.03 -4.44 0.00; Rh -2.68 -4.85 2.33; Rh -2.68 -4.85 -2.33; Rh 4.03 4.47 0.00; Rh -4.03 -2.83 -3.51; Rh -4.03 -2.83 3.51; Rh -1.34 3.66 -4.65; Rh -1.34 3.66 4.65; Rh 1.35 3.66 -4.65; Rh 1.35 3.66 4.65; Rh -1.34 1.23 -5.79; Rh 1.35 1.23 -5.79; Rh -1.34 1.23 5.79; Rh 1.35 1.23 5.79; Rh 0.00 -3.23 -5.79; Rh 0.00 -3.23 5.80; Rh -2.68 -3.23 -5.79; Rh -2.69 -3.23 5.80; Rh 4.03 3.66 -4.65; Rh 4.03 3.66 4.65; Rh -4.03 1.23 -5.79; Rh -4.03 1.23 5.79; Rh 4.03 1.23 -5.79; Rh 4.03 1.23 5.79; Rh -1.34 -1.21 -6.94; Rh 1.35 -1.21 -6.94; Rh -1.34 -1.21 6.94; Rh 1.35 -1.21 6.94; Rh 0.00 3.25 -6.94; Rh 0.00 3.25 6.94; Rh -4.03 -5.26 -4.65; Rh -4.03 -5.26 4.65; Rh 4.03 6.08 -3.51; Rh 4.03 6.08 3.51; Rh -4.03 -1.21 -6.94; Rh 4.03 -1.21 -6.94; Rh -4.03 -1.21 6.94; Rh 4.03 -1.21 6.94; Rh 2.69 3.25 -6.94; Rh 2.69 3.25 6.94; Rh 0.00 0.82 -8.08; Rh 0.00 0.82 8.09; Rh 2.69 5.68 -5.79; Rh 2.69 5.68 5.80; Rh -2.69 0.82 -8.08; Rh 2.69 0.82 -8.08; Rh -2.69 0.82 8.09; Rh 2.69 0.82 8.09; Rh -1.34 -3.64 -8.08; Rh 1.34 -3.64 -8.08; Rh -1.34 -3.64 8.09; Rh 1.34 -3.64 8.09; Rh -2.69 -5.66 -6.94; Rh -2.69 -5.66 6.94; Rh 0.00 -1.61 -9.23; Rh 0.00 -1.61 9.23; Rh -4.03 -3.64 -8.08; Rh -4.03 -3.64 8.09; Rh -2.69 -1.61 -9.23; Rh 2.69 -1.61 -9.23; Rh -2.69 -1.61 9.23; Rh 2.69 -1.61 9.23; Rh -1.34 2.84 -9.23; Rh 1.35 2.84 -9.23; Rh -1.34 2.84 9.23; Rh 1.35 2.84 9.23; Rh 4.03 5.27 -8.08; Rh -1.34 0.42 -10.37; Rh 4.03 5.27 8.09; Rh 1.35 0.42 -10.37; Rh -1.34 0.42 10.37; Rh 1.35 0.42 10.37; Rh 4.03 2.84 -9.23; Rh 4.03 2.84 9.23; Rh 0.00 -4.04 -10.37; Rh 0.00 -4.04 10.37; Rh -4.03 0.42 -10.37; Rh 4.03 0.42 -10.37; Rh -4.03 0.42 10.37; Rh 4.03 0.42 10.37; Rh -2.69 -4.04 -10.37; Rh -2.69 -4.04 10.37; Rh -4.03 -6.07 -9.23; Rh -4.03 -6.07 9.23; Rh 2.69 4.88 -10.37; Rh 2.69 4.88 10.37; Rh -1.34 -2.02 -11.55; Rh 1.34 -2.02 -11.55; Rh -1.34 -2.02 11.55; Rh 1.34 -2.02 11.55; Rh 0.00 2.44 -11.55; Rh 0.00 2.44 11.55; Rh -2.69 2.44 -11.55; Rh 2.69 2.44 -11.55; Rh -2.69 2.44 11.55; Rh 2.69 2.44 11.55; Rh -4.03 -2.02 -11.55; Rh 4.03 -2.02 -11.55; Rh -4.03 -2.02 11.55; Rh 4.03 -2.02 11.55; Rh 0.00 0.00 -12.61; Rh 0.00 0.00 12.61; Rh -2.68 0.00 -12.61; Rh 2.69 0.00 -12.61; Rh -2.68 0.00 12.61; Rh 2.69 0.00 12.61; Rh -1.34 -4.46 -12.61; Rh 1.35 4.46 -12.61; Rh -1.34 -4.46 12.61; Rh 1.35 4.46 12.61; Rh -4.03 -4.46 -12.61; Rh -4.03 -4.46 12.61; Rh 4.03 4.46 -12.61; Rh 4.03 4.46 12.61; Rh 0.00 -2.43 -13.87; Rh -1.34 2.03 -13.87; Rh 1.35 2.03 -13.87; Rh -2.68 -2.43 -13.87; Rh 2.69 -2.43 -13.87; Rh -4.03 2.03 -13.87; Rh 4.03 2.03 -13.87"}, "run_times": ["relaxations with the learned potential PET-MAD, which propose the guest's sites, 3 runs (108 to 168 atoms): 114 to 205 s each on 16 vCPUs (AMD EPYC).", "r²SCAN relaxation, 4 runs (108 to 109 atoms): 147 to 778 s each on 8 vCPUs (AMD EPYC, Intel Xeon).", "r²SCAN single point, with a search for lower electronic states, in the DFT code, 4 runs (108 to 168 atoms): 41 to 432 s each on one H100.", "r²SCAN single point, with a search for lower electronic states, in the DFT code (108 atoms): 638 s on 16 vCPUs (Intel Xeon 6975P-C).", "PBEsol stresses of the perfect crystal, for its lattice, in the DFT code (1 atoms): 6 s on 16 vCPUs (AMD EPYC).", "PBEsol single point, with a search for lower electronic states, in the DFT code, 2 runs (108 atoms): 177 to 236 s each on 8 vCPUs (AMD EPYC).", "RPBE stresses of the perfect crystal, for its lattice, in the DFT code (1 atoms): 5 s on 16 vCPUs (AMD EPYC).", "RPBE single point, with a search for lower electronic states, in the DFT code, 2 runs (108 atoms): 353 to 491 s each on 8 vCPUs (AMD EPYC, Intel Xeon).", "r²SCAN relaxation, 2 runs (168 atoms): 14 to 23 s each on one H200.", "r²SCAN relaxation, 8 runs (168 atoms): 227 to 1,431 s each on 16 vCPUs (AMD EPYC, AMD EPYC 9755, Intel Xeon, Intel Xeon 6975P-C).", "r²SCAN single point, with a search for lower electronic states, in the DFT code, 4 runs (168 atoms): 1,041 to 1,194 s each on 32 vCPUs (AMD EPYC, Intel Xeon).", "PBEsol single point, with a search for lower electronic states, in the DFT code, 4 runs (168 atoms): 33 to 49 s each on one H100.", "RPBE single point, with a search for lower electronic states, in the DFT code, 4 runs (168 atoms): 36 to 44 s each on one H100.", "r²SCAN relaxation (168 atoms): 24 s on one H100.", "r²SCAN single point, with a search for lower electronic states, in the DFT code (168 atoms): 357 s on one H200."]}